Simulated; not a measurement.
{"property": "local vibrational modes of a defect", "host": "silicon", "formula": "Si", "defect": "Bi on a site of Si paired with an interstitial Si", "symbol": "Bi_Si–Si_i", "charge": "0", "space_group_of_the_host": "Fd-3m", "series": ["Local modes of an interstitial Si paired with another defect, in silicon", "Local modes of Bi_Si–Si_i in silicon, by charge", "Local modes of Bi_Si–Si_i(0) across hosts"], "method": "Every value is calculated by DFT, and not measured, in the plane-wave PAW program VASP 6.6.1, and is in the meta-GGA r²SCAN unless it's under another method's name. The cell has 216 sites, on the lattice of r²SCAN in our DFT code, with one mean-value k-point, a cutoff of 500 eV and the PAW files Bi_d_GW and Si. Each run began with a rough one in PBEsol. The form and spin that it starts from were the lowest at this charge in HSE06, in a search of many sites, shapes and spins in our DFT code, on an earlier build, in which this charge is stable for some Fermi levels. That leaves out states whose carrier spreads into the host's bands. Such a search misses a lower form in about 4% of cases. r²SCAN relaxed that start, and moved the light atom (Si#1) by ±0.02 Å along three axes. The other force constants began as the perfect supercell's in r²SCAN, with guessed springs for new bonds. Those that a local mode needs were then calculated, by further moves along it, until at least 95% of it lay along calculated moves. That analysis is by our own code. To compare methods, r²SCAN, the screened hybrid HSE06 and the GGAs PBEsol and RPBE were each set to relax the defect in a cell of 64 sites with one k-point, and to move one light atom there along its stiffest axis. All keep that one lattice. Each method's own would change its values. There is no dispersion term, spin–orbit coupling, temperature or zero-point expansion of the lattice.", "lab_check": "For modes of heavier atoms, r²SCAN passed a check against 45 measured lines in semiconductors, with none in an oxide. It found no mode for one. Its harmonic values of the rest were 2.0% off on average and 9% at worst, and its changes between defects in one host were 8% off, with the right sign in 269 of the 270 that were over 3%. HSE06 was about 2% off, and PBEsol and RPBE 3 to 4% too low. Over both H and heavier atoms, 45 isotope shifts were 4.6% off. Most of the measured lines were read in abstracts, reviews and tables, and no mode in a gap of the host's bands was among them.", "known_error": "In four defects in silicon, a 2×2×2 k-mesh changed the local modes in this cell by at most 1.3%. But it changed the two of H beside Pt by 6% and 25%, and H beside Ag didn't converge on it, so a defect with a deep level and a soft bond can be much further off. Harder PAW files at 950 eV changed 115 defects' modes by 0.5% on average and 7% at most. Moving every atom changed three defects' by at most 0.2%. A mode near a band's edge can count as local in one cell and not in another, and one can be missed if it's weakly localised, above all in a gap, or if it lies mostly on a displaced neighbour. Under 1,000 cm⁻¹ HSE06's values, which come from its forces, are now and then rough. ", "definitions": "A local mode here lies outside the perfect crystal's phonon bands (over 1% above their top, or in a gap and 2.5% clear of them), and has at least 30% of its kinetic energy on the light atoms and their neighbours. The defect's other atoms may have modes of their own, which are given apart, and only where they were calculated and lie over 2% above the bands. The point group is that of the atoms within about 3 Å of the defect, to 0.05 Å. Modes that it makes degenerate are given as one, at their mean, since the cell's shape and its k-points can split them, and can lower the point group too. Wavenumbers are harmonic unless they're called anharmonic, and are for each element's commonest isotope. Whether a mode shows in infrared absorption or Raman scattering isn't calculated. A light atom's force constants and own wavenumbers are with every other atom held, along its three principal axes, and aren't lines of a spectrum. Its quartiles are those of the wavenumbers among which its kinetic energy along that axis is shared once all atoms move. Inside the host's bands these are rough, since they rest mostly on the perfect crystal's force constants, and are no sharp lines. A small v is a vacancy.", "notes": ["The partly guessed force constants suggest a further mode above the host's bands, on the defect's other atoms. It wasn't calculated, and may be false."], "structure_in_r²SCAN": {"shape": "One Si lies between the sites, with 3 Si at 2.29 to 2.34 Å and 1 Bi at 2.53 Å. One Bi lies between the sites, with 9 Si at 2.53 to 3.25 Å. One Si lies between the sites, with 4 Si at 2.28 to 2.46 Å and 1 Bi at 3.05 Å. A 4-fold site of Si is empty, 1.29 Å from the Si, 1.44 Å from the Bi and 3.64 Å from the Si. A 4-fold site of Si is empty, 2.65 Å from the Si, 1.74 Å from the Bi and 1.34 Å from the Si. The two empty sites are 2.36 Å apart. Of the host's other atoms, these have drawn apart: Si–Si from 2.36 to 3.42 Å.", "point_group": "Cs", "atoms_Å": {"Si#1": "0.000 0.000 0.000", "Si#2": "-0.111 -0.111 2.275", "Si#3": "1.714 1.713 0.030", "Si#4": "0.577 -2.137 -1.069", "Si#5": "-2.137 0.577 -1.069", "Bi#6": "-2.150 -2.150 0.246", "Si#7": "-1.734 -1.735 2.708"}, "largest_force_left_eV/Å": 0.008}, "electrons_in_r²SCAN": {"net_spin_μB": 1, "moments_in_the_atoms'_spheres_μB": {"Bi#6": 0.23}, "least_gap_within_one_spin_at_the_k_point_eV": 0.62, "energies_of_other_net_spins_above_it_unrelaxed_with_64_sites_and_one_k_point_eV": {"3 μB": 0.88}}, "top_of_the_host's_phonon_bands_in_r²SCAN": "519 cm⁻¹, from the force constants of a perfect cell of 216 sites.", "local_modes": "In r²SCAN none was found about Si#1, whose motion is shared among the host's own modes, or only weakly localised.", "light_atoms_in_r²SCAN": [{"atom": "Si#1", "neighbours_Å": {"Si#2": 2.28, "Si#3": 2.424, "Si#5": 2.458, "Si#4": 2.458, "Bi#6": 3.05}, "principal_axes": [{"axis": "-0.07 -0.07 1.00", "force_constant_eV/Å²": 14.8, "own_wavenumber_cm⁻¹": 380, "quartiles_cm⁻¹": [190, 360, 510]}, {"axis": "0.71 0.70 0.09", "force_constant_eV/Å²": 9.85, "own_wavenumber_cm⁻¹": 309, "quartiles_cm⁻¹": [210, 320, 360]}, {"axis": "0.71 -0.71 0.00", "force_constant_eV/Å²": 8.73, "own_wavenumber_cm⁻¹": 291, "quartiles_cm⁻¹": [200, 290, 350]}]}], "own_wavenumber_of_Si#1_along_its_stiffest_axis": {"by_method_with_64_sites_and_one_k_point_cm⁻¹": {"r²SCAN": 379, "HSE06": 382, "PBEsol": 353, "RPBE": 361}, "methods'_range_as_%_of_their_mean": 8.1}, "bonds_by_method_with_64_sites_and_one_k_point_Å": {"Si#1–Si#2": {"r²SCAN": 2.266, "HSE06": 2.269, "PBEsol": 2.282, "RPBE": 2.279}}, "host_crystal": {"primitive_cell_Å": ["0.0000 2.7221 -2.7221", "-2.7221 -2.7221 0.0000", "0.0000 2.7221 2.7221"], "supercell_matrices": {"216 sites": [[-3, -6, -3], [-3, 0, 3], [-3, 0, -3]], "64 sites": [[-2, -4, -2], [-2, 0, 2], [-2, 0, -2]]}}, "run_times": ["r²SCAN relaxation, force constants and local modes, in VASP, in the main cell (217 atoms): 9,001 s on 32 vCPUs (AMD EPYC).", "r²SCAN relaxation and displacements, in VASP, in the small cell (65 atoms): 372 s on 16 vCPUs (AMD EPYC).", "HSE06 relaxation and displacements, in VASP, in the small cell (65 atoms): 959 s on 32 vCPUs (AMD EPYC).", "PBEsol relaxation and displacements, in VASP, in the small cell (65 atoms): 230 s on 16 vCPUs (AMD EPYC).", "RPBE relaxation and displacements, in VASP, in the small cell (65 atoms): 217 s on 16 vCPUs (AMD EPYC).", "r²SCAN single point at another spin, in VASP, in the small cell (65 atoms): 47 s on 16 vCPUs (AMD EPYC)."]}